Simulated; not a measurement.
{"material": "amorphous Si₆₉Ta₂₁Al₁₀ oxynitride with 20% N", "family": "silicate, aluminate and oxynitride glasses", "design": {"Al": 10, "Mg": 0, "Sr": 0, "La": 0, "Y": 0, "Sc": 0, "Ta": 21, "Ti": 0, "nitrogen": 20}, "nominal_atomic_percent": {"Si": 24.06, "Ta": 7.32, "Al": 3.49, "O": 52.11, "N": 13.03}, "method": "One small cell of this glass, which a learned potential quenched from the melt. r²SCAN in the DFT code relaxed the atoms without spin, in a cell whose volume the potential had set, and HSE06 was run on the result. A gap lies between a cell's highest filled and lowest empty levels at Γ, so tail and defect states count. The formation energy is from the elements' crystals and O₂ and N₂ molecules, with no correction. The quench is many orders of magnitude faster than any real melt's, and the glass has no hydrogen or pores, so a deposited film may be denser or lighter. This composition may crystallise, unmix or lose nitrogen when it is really melted.", "check_against_measurements": "None of these values has been checked against measurements.", "atoms_in_the_cell": {"Al": 3, "N": 11, "O": 43, "Si": 20, "Ta": 6}, "shows_crystalline_order": false, "formation_energy_ev_per_atom": -2.473, "r2scan_gap_ev": 3.075, "hse06_gap_ev": 3.955, "relaxation": {"converged": true, "steps": 8, "energy_change_ev": -0.272, "largest_force_left_ev_per_angstrom": 0.034}, "structure_from_the_learned_potential": {"cubic_cell_side_angstrom": 10.617, "positions_angstrom": {"Al": [[6.353, 3.702, 3.457], [7.133, 1.676, 9.521], [10.274, 6.929, 1.793]], "N": [[8.069, 0.35, 6.163], [7.145, 10.481, 9.09], [4.818, 9.723, 10.268], [10.056, 3.742, 1.038], [0.947, 7.306, 0.48], [0.425, 2.892, 8.801], [3.424, 8.698, 1.71], [4.787, 8.877, 7.525], [0.243, 8.15, 7.997], [0.061, 1.157, 10.588], [10.547, 9.631, 5.268]], "O": [[1.629, 8.206, 3.676], [6.761, 1.957, 7.762], [7.19, 8.823, 0.866], [4.39, 0.764, 7.566], [0.401, 10.317, 2.399], [2.359, 0.729, 9.13], [3.037, 4.667, 4.527], [7.298, 4.357, 2.124], [7.737, 4.193, 7.173], [3.985, 7.173, 4.109], [2.299, 8.687, 9.698], [1.051, 3.255, 3.523], [5.747, 10.272, 2.233], [3.553, 9.785, 4.206], [0.156, 5.611, 2.806], [7.665, 9.372, 3.69], [5.5, 0.407, 5.423], [4.177, 5.448, 2.267], [7.092, 4.952, 9.691], [0.18, 0.238, 7.828], [9.812, 8.172, 2.946], [8.65, 6.435, 8.289], [9.273, 7.41, 5.946], [9.829, 2.862, 6.383], [5.637, 5.01, 4.358], [2.927, 1.914, 4.897], [3.412, 6.313, 0.064], [7.121, 8.666, 6.727], [8.486, 2.767, 9.977], [1.965, 4.368, 1.293], [6.521, 7.858, 9.258], [0.083, 5.351, 7.276], [6.038, 1.928, 0.176], [8.884, 6.362, 0.855], [5.212, 2.702, 2.631], [8.579, 0.163, 1.614], [7.38, 2.845, 4.594], [3.794, 1.009, 1.254], [1.604, 3.512, 6.302], [6.123, 6.203, 7.433], [10.151, 9.338, 10.498], [2.295, 9.85, 6.753], [4.172, 3.632, 0.344]], "Si": [[0.83, 1.177, 9.009], [4.416, 10.111, 1.275], [9.906, 6.809, 7.32], [2.615, 7.688, 0.493], [0.311, 9.144, 3.599], [4.229, 5.568, 3.879], [3.2, 8.41, 3.411], [0.646, 9.578, 6.891], [7.382, 5.408, 8.146], [7.324, 9.83, 2.147], [0.313, 3.718, 7.257], [3.429, 4.918, 0.96], [2.116, 3.362, 4.771], [6.499, 9.253, 10.064], [0.636, 4.212, 2.221], [0.554, 8.305, 9.745], [10.112, 2.728, 10.307], [10.11, 10.54, 1.024], [6.063, 7.79, 7.695], [4.823, 2.325, 1.132]], "Ta": [[3.661, 0.365, 5.646], [7.997, 2.484, 6.271], [3.653, 9.934, 8.718], [8.529, 9.207, 5.368], [6.398, 0.001, 7.193], [8.241, 4.664, 0.618]]}}, "structure_relaxed_by_dft": {"cubic_cell_side_angstrom": 10.617, "positions_angstrom": {"Al": [[6.337, 3.691, 3.456], [7.118, 1.695, 9.503], [10.24, 6.917, 1.851]], "N": [[8.107, 0.338, 6.13], [7.119, 10.497, 9.087], [4.835, 9.702, 10.27], [10.044, 3.79, 1.014], [0.919, 7.335, 0.536], [0.417, 2.885, 8.779], [3.424, 8.69, 1.723], [4.88, 8.97, 7.502], [0.235, 8.146, 8.007], [0.05, 1.193, 10.594], [10.548, 9.632, 5.277]], "O": [[1.637, 8.221, 3.68], [6.764, 1.938, 7.717], [7.225, 8.817, 0.856], [4.363, 0.759, 7.603], [0.421, 10.304, 2.388], [2.33, 0.676, 9.184], [3.038, 4.624, 4.475], [7.276, 4.308, 2.096], [7.722, 4.197, 7.138], [3.967, 7.141, 4.128], [2.321, 8.636, 9.694], [1.027, 3.234, 3.515], [5.77, 10.298, 2.203], [3.599, 9.756, 4.234], [0.151, 5.611, 2.853], [7.653, 9.4, 3.678], [5.499, 0.55, 5.451], [4.209, 5.443, 2.258], [7.055, 4.945, 9.671], [0.17, 0.239, 7.833], [9.794, 8.183, 3.007], [8.66, 6.404, 8.315], [9.26, 7.419, 5.97], [9.818, 2.869, 6.363], [5.638, 5.001, 4.365], [2.917, 1.89, 4.916], [3.391, 6.304, 0.068], [7.14, 8.674, 6.693], [8.489, 2.795, 9.929], [1.957, 4.406, 1.332], [6.568, 7.85, 9.221], [0.061, 5.34, 7.264], [6.043, 1.927, 0.185], [8.85, 6.345, 0.911], [5.183, 2.69, 2.644], [8.589, 0.177, 1.606], [7.387, 2.84, 4.59], [3.786, 0.992, 1.247], [1.598, 3.504, 6.282], [6.145, 6.216, 7.389], [10.18, 9.383, 10.468], [2.305, 9.839, 6.794], [4.145, 3.611, 0.352]], "Si": [[0.813, 1.183, 9.017], [4.414, 10.106, 1.283], [9.892, 6.8, 7.328], [2.603, 7.668, 0.502], [0.321, 9.152, 3.596], [4.232, 5.542, 3.868], [3.215, 8.392, 3.435], [0.661, 9.585, 6.903], [7.372, 5.4, 8.143], [7.34, 9.837, 2.126], [0.312, 3.719, 7.237], [3.429, 4.914, 0.965], [2.103, 3.344, 4.747], [6.531, 9.23, 10.053], [0.623, 4.23, 2.228], [0.571, 8.312, 9.767], [10.105, 2.76, 10.294], [10.124, 10.563, 1.02], [6.088, 7.793, 7.672], [4.807, 2.315, 1.133]], "Ta": [[3.69, 0.365, 5.657], [8.0, 2.487, 6.26], [3.653, 9.945, 8.737], [8.545, 9.212, 5.347], [6.397, 10.585, 7.205], [8.21, 4.667, 0.606]]}}, "run_times": ["a learned potential's quench at 7 K/ps in LAMMPS, 4 melts to a run, 4 runs (396 to 402 atoms): 3,632 to 4,669 s each on 4 vCPUs (AMD EPYC).", "a learned potential's quench of 6 small cells in LAMMPS (83 atoms): 229 s on 4 vCPUs (AMD EPYC).", "r²SCAN relaxation, 6 runs (78 to 83 atoms): 28 to 48 s each on 16 vCPUs (AMD EPYC).", "r²SCAN single point, 6 runs (78 to 83 atoms): 5 to 16 s each on 16 vCPUs (AMD EPYC, Intel Xeon).", "HSE06 single point, 6 runs (78 to 83 atoms): 12 to 32 s each on 16 vCPUs (AMD EPYC, Intel Xeon)."]}